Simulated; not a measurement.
{"series": "incorporation of an adatom, as the dopant changes (its sublattice: cation sites; crystal: GaP; face: (110); cover: none)", "what_changes": "the dopant", "about": "These values are gathered from the members' own records, and the series may have further members that aren't given here. A pair of members is compared in the methods that have both. The methods disagree on it if two put it in opposite orders, each by more than any stated margin, and it's otherwise too close to tell if one is within that margin. Signs are counted likewise. A percentage is null where the mean size is within the margin. Agreement between methods doesn't show that they're right.", "quantities": [{"quantity": "the incorporation energy, in eV", "methods_and_checks": ["Plane-wave PAW DFT on slabs in VASP 6.6.1, with no zero-point terms. A learned potential proposed the structures, r²SCAN+rVV10 converged them, and any other method is a single point on those. This sort of energy hasn't been checked against measurements. These checks, and any counts of repeated searches, are from calculations in our DFT code, another code. On our DFT code's structures for 81 cases, VASP's barriers and energies differed from that code's by a mean 0.016 eV in r²SCAN+rVV10 (1.4% of their mean size), by 0.009 eV or less in HSE06-D3(BJ) and RPBE (under 1%), and by 0.031 eV in rev-vdW-DF2 (3%). In the 38 quickest of 64 cases that were repeated whole, r²SCAN+rVV10's values differed by a median 0.013 eV (1%). But three of those searches ended with another path or site, and had values up to fourfold, or 1.5 eV, apart. RPBE has no dispersion term, so can put a state that dispersion binds, as it does a large adsorbed molecule, far too high. The methods' agreement is therefore also counted without it."], "members": [{"member": "Be", "r²SCAN+rVV10": -1.29, "HSE06-D3(BJ)": -1.36, "rev-vdW-DF2": -1.35, "RPBE": -1.33}, {"member": "Si", "r²SCAN+rVV10": -0.97, "HSE06-D3(BJ)": -1.01, "rev-vdW-DF2": -1.07, "RPBE": -1.12}, {"member": "Zn", "r²SCAN+rVV10": -0.27, "HSE06-D3(BJ)": -0.26, "rev-vdW-DF2": -0.23, "RPBE": -0.22}], "agreement": {"margin": 0.03, "all methods but RPBE": {"on_each_member's_sign": {"agree": 3, "disagree": 0}, "on_each_pair's_order": {"agree": 3, "disagree": 0}}, "all methods": {"on_each_member's_sign": {"agree": 3, "disagree": 0}, "on_each_pair's_order": {"agree": 3, "disagree": 0}}, "HSE06-D3(BJ) against r²SCAN+rVV10": {"on_each_member's_sign": {"agree": 3, "disagree": 0}, "on_each_pair's_order": {"agree": 3, "disagree": 0}, "mean_difference": -0.0333, "mean_absolute_difference_as_percent_of_the_mean_size": 4.7, "mean_absolute_difference_in_changes_between_members_as_percent_of_their_mean_size": 7.8}, "rev-vdW-DF2 against r²SCAN+rVV10": {"on_each_member's_sign": {"agree": 3, "disagree": 0}, "on_each_pair's_order": {"agree": 3, "disagree": 0}, "mean_difference": -0.04, "mean_absolute_difference_as_percent_of_the_mean_size": 7.9, "mean_absolute_difference_in_changes_between_members_as_percent_of_their_mean_size": 13.7}, "RPBE against r²SCAN+rVV10": {"on_each_member's_sign": {"agree": 3, "disagree": 0}, "on_each_pair's_order": {"agree": 3, "disagree": 0}, "mean_difference": -0.0467, "mean_absolute_difference_as_percent_of_the_mean_size": 9.5, "mean_absolute_difference_in_changes_between_members_as_percent_of_their_mean_size": 19.6}}}]}